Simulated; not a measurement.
{"formula": "GaAl4P5", "space_group": "Imm2", "property": "elastic stiffness", "method": {"name": "r²SCAN, from the stresses under strains of about 1% with the atoms relaxed, at 0 K", "program": "dft", "known_error": "In our tests of r²SCAN on semiconductors and insulators without moments, the bulk modulus was typically 6% from the measured one (167 crystals), and the shear modulus 4%, mostly too high (57)."}, "notes": ["The constants are the independent ones, in Voigt's notation, with x along a and y in the plane of a and b.", "The first three moduli are a polycrystal's, as Hill's means of Reuss's and Voigt's bounds, and they give the sound speeds and the Debye temperature. The hydrostatic bulk modulus is a single crystal's, in the limit of zero pressure. The minimum conductivity is Cahill's estimate of what vibrations alone would carry in the same solid fully disordered, at high temperature, and isn't the crystal's.", "An elastically stable crystal can still have unstable vibrations.", "The remaining notes are on the crystal's structure and ground state.", "The gap in r²SCAN is typically 20 to 30% too narrow, by our tests."], "structure": {"cell": {"a": 3.872, "b": 19.351, "c": 5.47}, "sites": [["Ga", "2a", 0, 0, 0], ["Al", "4d", 0, 0.1998, 0.0001], ["Al", "4d", 0, 0.4002, 0], ["P", "2b", 0, 0.5, 0.7496], ["P", "4d", 0, 0.0998, 0.7497], ["P", "4d", 0, 0.3, 0.7501]], "relaxed_in": "r²SCAN", "starting_structure": "a guess, made by putting other elements into another crystal's structure, and relaxing or resizing it with learned potentials"}, "values": {"bulk_modulus_GPa": 90.1, "shear_modulus_GPa": 52.7, "young_modulus_GPa": 132, "poisson_ratio": 0.26, "elastically_stable": true, "elastic_constants_GPa": {"C11": 170, "C12": 34.1, "C13": 65.9, "C22": 170, "C23": 66.1, "C33": 138, "C44": 67.8, "C55": 68.0, "C66": 36.2}, "density_g_per_cm3": 2.69, "hydrostatic_bulk_modulus_GPa": 90.1, "bulk_modulus_bounds_GPa": [90.1, 90.1], "shear_modulus_bounds_GPa": [50.2, 55.2], "universal_anisotropy_index": 0.5, "bulk_over_shear_modulus": 1.71, "young_moduli_along_x_y_z_GPa": [139, 138, 95.4], "linear_compressibilities_along_x_y_z_per_TPa": [3.71, 3.7, 3.7], "longitudinal_sound_speed_km_per_s": 7.71, "transverse_sound_speed_km_per_s": 4.42, "mean_sound_speed_km_per_s": 4.91, "debye_temperature_K": 535, "minimum_lattice_thermal_conductivity_W_per_m_K": 1.2}, "ground_state": {"method": "r²SCAN", "program": "dft", "energy_above_hull_meV_per_atom": 2, "magnetic_order": "none"}, "run_times": {"this_property": ["r²SCAN relaxation in a fixed cell for the elastic constants, 6 runs (10 atoms, 96 k-points): from 7 s (2 steps) to 15 s (4 steps) on 16 vCPUs, summing to 65 s."]}}